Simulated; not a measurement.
{"formula": "Ti6InAl5", "space_group": "Immm", "property": "Bader charges", "method": {"name": "r²SCAN, with Bader's analysis of the density", "program": "our DFT code", "known_error": "In our tests on over 100 crystals, our DFT code's and VASP's mean charges of an element differed by 0.01 e in the median, and by about 0.3 e at most, in perchlorates, where our DFT code's match a calculation with all the electrons."}, "notes": ["Sites are numbered by element in the order of the structure's list, and are given only where an element's atoms differ by 0.05 e or more.", "A Bader charge is not an oxidation state: in a salt it's usually smaller, and in an alloy it also counts how the atoms share the space.", "Our own script averages the atoms' charges, and gives any maximum of the density on a bond between two like atoms of a non-metal or metalloid to those atoms.", "Electrons between the atoms, as in an electride, count as an atom's unless the density has a maximum there."], "caution": "The crystal's structure or ground state is in some doubt; see the notes after the results.", "structure": {"cell": {"a": 4.01, "b": 8.248, "c": 12.012}, "sites": [["Ti", "4g", 0, 0.2634, 0], ["Ti", "8l", 0, 0.241, 0.3316], ["In", "2b", 0, 0.5, 0.5], ["Al", "2c", 0.5, 0.5, 0], ["Al", "4i", 0, 0, 0.1686], ["Al", "4j", 0.5, 0, 0.3305]], "relaxed_in": "r²SCAN", "starting_structure": "a guess, made by putting other elements into another crystal's structure, and relaxing or resizing it with learned potentials"}, "values": {"mean_charges_e": {"Ti": 0.78, "In": -1.35, "Al": -0.67}, "charges_of_unlike_sites_e": {"Al1": -0.76, "Al2": -0.56, "Al3": -0.73}, "mean_basin_volumes_Å3": {"Ti": 13.1, "In": 25.4, "Al": 18.9}}, "ground_state": {"method": "r²SCAN", "program": "our DFT code", "energy_above_hull_meV_per_atom": 5, "magnetic_order": "antiferromagnetic", "kind_of_order_is_decided_in_this_method": false}, "notes_on_the_results": {"notes": ["The remaining notes are on the crystal's structure and ground state.", "The magnetic order is undecided, since the lowest states are too close to rank with confidence. Only some starts reach its moments, and DFT often gives such a metal moments that the real one lacks, so this one's may not be real."]}, "run_times": {"this_property": ["Our DFT code, r²SCAN single point with Bader charges (12 atoms, 432 k-points, spin-polarised): 96 s on 16 vCPUs (AMD EPYC)."]}}